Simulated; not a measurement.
{"formula": "NaPbTaO5", "space_group": "C2/c", "property": "effective masses", "method": {"name": "r²SCAN without spin–orbit coupling or phonons, as the bare bands' conductivity masses, averaged over each edge's carriers at 300 K", "program": "The DFT code and BoltzTraP2 26.3.1", "known_error": "We have no test on bands as narrow as its holes', whose masses depend strongly on the functional, and whose real carriers often hop as small polarons, while in our tests the electrons' masses of 12 semiconductors were 8% off HSE06's."}, "notes": ["A carrier's mass is the harmonic mean over directions.", "The distance to the next band is the least at one k-point, among the states within 0.1 eV of the edge.", "Spin–orbit coupling on its heavy atoms can change the masses markedly.", "Coordinates of k are in the reciprocal axes of the conventional cell.", "The remaining notes are on the crystal's structure and ground state.", "The gap in r²SCAN is typically 20 to 30% too narrow, by our tests."], "structure": {"cell": {"a": 6.873, "b": 9.724, "c": 7.591, "beta": 112.55}, "sites": [["Na", "4e", 0, 0.3062, 0.25], ["Pb", "4e", 0, 0.6969, 0.25], ["Ta", "4a", 0, 0, 0], ["O", "4e", 0, 0.055, 0.25], ["O", "8f", 0.1287, 0.1834, 0.5996], ["O", "8f", 0.2144, 0.427, 0.9482]], "relaxed_in": "r²SCAN", "starting_structure": "a guess, made by putting other elements into a known structure and scaling its cell"}, "values": {"electron_mass_mₑ": 0.37, "electron_masses_by_direction_mₑ": {"along b": 0.3, "at 4° from [101]": 0.32, "at 2° from [10−1]": 0.61}, "electron_density_of_states_mass_mₑ": 0.37, "effective_density_of_conduction_states_at_300_K_per_cm3": 5.7e+18, "conduction_bottom_at": "Γ", "distance_to_the_next_conduction_band_eV": 1.66, "hole_mass_mₑ": 3.1, "hole_masses_by_direction_mₑ": {"at 8° from [101]": 1.5, "along b": 5.3, "at 15° from [10−1]": 9.2}, "hole_density_of_states_mass_mₑ": 5.0, "effective_density_of_valence_states_at_300_K_per_cm3": 2.8e+20, "valence_top_at": "near k = (0.21, 0, −0.16)", "distance_to_the_next_valence_band_eV": 0.07}, "ground_state": {"method": "r²SCAN", "program": "dft", "energy_above_hull_meV_per_atom": 149, "magnetic_order": "none"}, "notes_on_the_results": {"notes": ["The valence band comes within 0.02 eV of its top at Γ too."]}, "run_times": {"this_property": ["r²SCAN single point with band energies, 5 runs (16 atoms, 45 k-points): from 4 s (bands at 72 k-points) to 22 s (bands at 320 k-points) on 16 vCPUs, summing to 53 s.", "r²SCAN single point with band energies, 2 runs (16 atoms, 45 k-points): 10 s (bands at 1 k-point) and 13 s (bands at 20 k-points) on 4 vCPUs (Intel Xeon).", "BoltzTraP2, band interpolation and Boltzmann transport (16 atoms, 6 bands, 600 irreducible k-points): 28 s on 4 vCPUs (AMD EPYC).", "Together these used 18 vCPU-minutes."]}}